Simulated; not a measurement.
{"material": "Ia-3 Sc₂O₃(100) on Fm-3m GeTe(100)", "family": "junctions of semiconductors and insulators", "design": {"substrate": "GeTe Fm-3m", "film": "Sc2O3", "fit": 1}, "method": "One abrupt interface between two stoichiometric slabs in vacuum, at 0 K, with the film strained to the substrate. Indices are on the axes of each space group's standard setting. Each crystal was relaxed beforehand in r²SCAN+rVV10 in VASP. The learned potential PET-MAD ranked its faces and endings, and with D3 chose the arrangement, and but for magnetic metals and some other magnets set the film's thinning and inner displacements and each slab's far face, which DFT holds as they are. r²SCAN+rVV10 in our DFT code (PAW, 480 eV, dipole correction) relaxed up to 6 Å on each side of the interface, and the same atoms of each slab alone, for up to three pairs of endings. The values are those of the pair with the highest work of separation less the cost of its two cuts, which is the potential's less what the bare slabs gain in DFT. Band edges are those of the unstrained bulk crystals in HSE06, plus any spin–orbit shift from r²SCAN in VASP, lined up by the atoms' potentials in each slab's middle, and followed to the interface along any field there.", "check_against_measurements": {"summary": "The valence offsets were compared with published measurements on 103 pairs, whatever face was measured, and the conduction offsets on 40, many of them derived from measured gaps. They were 0.91 and 0.93 eV off (root mean square). Half of the valence offsets were within 0.38 eV, but 19 missed by over 1 eV, and the worst by 3.9 eV. Sorted afterwards, those with a face that is said to be made neutral by a partly filled plane, or with a warning of a field, did no better than predicting no change, and those with a gap of over 6 eV were about 1.2 eV off. The work and the dipole are unchecked. About a fifth of the library was added after this comparison: most of its magnets, ordered alloys and semimetals, every crystal of over 24 atoms, and those with Pr, Nd or a noble gas.", "properties": {"valence offset": {"bar": "missed, with a mean error in a change of 0.92 eV, against a bar of 0.35 and 1.76 for predicting no change", "least_change_taken_as_resolved": "0.95 eV"}, "conduction offset": {"bar": "missed, with a mean error in a change of 0.70 eV, against a bar of 0.35 and 1.42 for predicting no change", "least_change_taken_as_resolved": "0.95 eV"}}}, "known_limit": "Our DFT code often warns that a k-mesh, which is shifted off Γ, lacks the crystal's symmetry. For 107 bulk crystals with that warning, the HSE06 gaps were within 0.1 eV of VASP's. Its effect on the slabs is untested.", "warnings": ["Spin–orbit coupling may close or invert GeTe's gap, which these edges don't allow for, so they may be out by a few tenths of an eV.", "Only those faces of Sc₂O₃ that have small cells were tried, so it may have one of lower energy.", "Nothing tests how far the two crystals would react in time, or whether this interface could be grown. Other faces, endings or oxygen contents can give very different values."], "caution": "Some of these results are doubtful; see the notes after them.", "substrate": {"formula": "GeTe", "space_group": "Fm-3m", "lattice_lengths_A": [5.945, 5.945, 5.945], "face": "(100)", "cells_in_the_ending": 1, "outer_planes_before_relaxing": "GeTe, GeTe at 3.0 Å", "on_the_relaxed_bare_face": "each element's outermost atom lies at a depth of 0.0 Å for Te and 0.2 Å for Ge", "hse06_gap_eV": 0.28, "r2scan_rvv10_gap_without_spin_orbit_coupling_eV": 0.12, "spin_orbit_coupling_included": true, "bare_ionisation_energy_eV": 4.34, "bare_electron_affinity_eV": 4.05}, "film": {"formula": "Sc2O3", "space_group": "Ia-3", "lattice_lengths_A": [9.841, 9.841, 9.841], "face": "(100)", "cells_in_the_ending": 1, "outer_planes_before_relaxing": "O₂, Sc₂ at 1.2 Å, Sc₂ at 1.5 Å, O₆ at 2.3 Å (the cut goes through a plane of O₈, and leaves it partly filled, with O₂)", "on_the_relaxed_bare_face": "each element's outermost atom lies at a depth of 0.0 Å for O and 1.2 Å for Sc", "note": "The lattice lengths are the unstrained crystal's, and the bare levels the strained film's.", "hse06_gap_eV": 5.69, "r2scan_rvv10_gap_without_spin_orbit_coupling_eV": 4.42, "spin_orbit_coupling_included": false, "bare_ionisation_energy_eV": 7.79, "bare_electron_affinity_eV": 2.1}, "fit": "1 cell of Sc₂O₃(100) on 5 of GeTe(100), with [010] along [01-3], in 88.3 Å² and 240 atoms; the film is strained by −4.5% and −4.5% in the plane and +3.9% along its normal", "values": {"valence_offset_eV": -3.88, "conduction_offset_eV": 1.53, "work_of_separation_J_per_m2": 0.95, "shortest_distance_across_A": 1.84, "interface_dipole_eV": -0.43, "alignment": "straddling (type I), with the lower conduction edge in GeTe and the higher valence edge in GeTe"}, "standard_errors": {}, "definitions": {"valence_offset_eV": "The film's valence edge less the substrate's.", "conduction_offset_eV": "The film's conduction edge less the substrate's.", "work_of_separation_J_per_m2": "The energy to part the interface into two relaxed slabs, with the film still strained.", "shortest_distance_across_A": "The shortest distance between an atom of the substrate and one of the film.", "interface_dipole_eV": "How far joining raises the film's levels against the substrate's, from where a common vacuum level puts them."}, "search": ["the learned potential PET-MAD, with D3's dispersion, relaxed 32 placings of 2 pairs of endings, and has a work of separation of 1.03 J/m² for this one", "GeTe ends, before relaxing and in one cell of its face, in GeTe, GeTe at 3.0 Å", "Sc₂O₃ ends, before relaxing and in one cell of its face, in O₂, Sc₂ at 1.2 Å, Sc₂ at 1.5 Å, O₆ at 2.3 Å (the cut goes through a plane of O₈, and leaves it partly filled, with O₂)"], "other_endings": ["in the same DFT with Sc₂O₃ ending in O, Sc₂ at 1.2 Å, Sc₂ at 1.5 Å, O₇ at 2.3 Å (the cut goes through a plane of O₈, and leaves it partly filled, with O), which ranks 0.18 J/m² behind: valence offset −1.82 eV, conduction offset +3.58 eV, dipole +0.61 eV and work of separation 0.71 J/m², with a bare ionisation energy of 6.77 eV for Sc₂O₃ and O–Ge nearest across (its joined cell's furthest atom, of Sc, moved 0.43 Å; less sure, for a rearranged bare slab)"], "bonding": "shortest distance across 1.84 Å (O–Ge, the film's atom first); contacts within 1.17 times their covalent radii and 0.7 Å of both atoms' shortest: O–Ge 2.3 per nm² at 1.84 Å, Sc–Te 4.5 per nm² at 3.01–3.49 Å", "structure": {"cell_A": [[4.204, 8.407, 0.0], [-8.407, 4.204, 0.0], [0.0, 0.0, 60.48]], "symbols": "Ge Te Ge Te Ge Te Ge Te Ge Te Ge Te Ge Te Ge Te Ge Te Ge Te Ge Te Ge Te Ge Te Ge Te Ge Te Ge Te Ge Te Ge Te Ge Te Ge Te Ge Te Ge Te Ge Te Ge Te Ge Te Ge Te Ge Te Ge Te Ge Te Ge Te Ge Te Ge Te Ge Te Ge Te Ge Te Ge Te Ge Te Ge Te Ge Te Ge Te O O Sc Sc Sc Sc O O O O O O O O O O Sc Sc Sc Sc Sc Sc Sc Sc O O O O O O O O O O O O Sc Sc Sc Sc Sc Sc Sc Sc O O O O O O O O O O O O Sc Sc Sc Sc Sc Sc Sc Sc O O O O O O O O O O O O Sc Sc Sc Sc Sc Sc Sc Sc O O O O O O O O O O O O Sc Sc Sc Sc Sc Sc Sc Sc O O O O O O O O O O O O Sc Sc Sc Sc Sc Sc Sc Sc O O O O O O O O O O O O Sc Sc Sc Sc Sc Sc Sc Sc O O O O O O O O O O Sc Sc Sc Sc O O", "substrate_atoms": 80, "positions_from_the_learned_potential_A": [[-2.1, 6.47, 7.8], [-4.2, 4.08, 7.62], [-4.21, 4.3, 10.46], [-2.1, 6.2, 10.58], [-2.1, 6.31, 13.6], [-4.2, 4.2, 13.6], [-4.2, 4.2, 16.57], [-2.1, 6.31, 16.57], [-2.1, 6.31, 19.54], [-4.2, 4.2, 19.54], [-4.2, 4.2, 22.52], [-2.1, 6.31, 22.52], [-2.26, 6.23, 25.36], [-4.15, 4.18, 25.38], [-4.41, 4.19, 28.65], [-1.85, 6.29, 29.11], [-2.1, 10.68, 7.8], [-4.2, 8.29, 7.62], [-4.21, 8.5, 10.46], [-2.1, 10.41, 10.58], [-2.1, 10.51, 13.6], [-4.2, 8.41, 13.6], [-4.2, 8.41, 16.57], [-2.1, 10.51, 16.57], [-2.1, 10.51, 19.54], [-4.2, 8.41, 19.54], [-4.2, 8.41, 22.52], [-2.1, 10.51, 22.52], [-2.21, 10.53, 25.59], [-4.15, 8.42, 25.58], [-4.32, 8.37, 28.4], [-2.0, 10.45, 28.39], [-6.3, 6.47, 7.8], [-4.2, 12.49, 7.62], [-0.0, 0.09, 10.46], [-6.3, 6.2, 10.58], [-6.31, 6.31, 13.6], [0.0, 0.0, 13.6], [0.0, 0.0, 16.57], [-6.31, 6.31, 16.57], [-6.31, 6.31, 19.54], [0.0, 0.0, 19.54], [0.0, 0.0, 22.52], [-6.31, 6.31, 22.52], [-6.38, 6.24, 25.58], [-8.32, 4.2, 25.4], [-8.37, 4.2, 28.65], [-6.28, 6.33, 28.35], [2.1, 6.47, 7.8], [0.0, 4.08, 7.62], [-0.0, 4.3, 10.46], [2.1, 6.2, 10.58], [2.1, 6.31, 13.6], [0.0, 4.2, 13.6], [0.0, 4.2, 16.57], [2.1, 6.31, 16.57], [2.1, 6.31, 19.54], [0.0, 4.2, 19.54], [0.0, 4.2, 22.52], [2.1, 6.31, 22.52], [2.02, 6.32, 25.42], [0.07, 4.21, 25.59], [-0.07, 4.14, 28.39], [2.25, 6.23, 28.83], [-2.1, 2.27, 7.8], [0.0, 8.29, 7.62], [-0.0, 8.5, 10.46], [-2.1, 2.0, 10.58], [-2.1, 2.1, 13.6], [0.0, 8.41, 13.6], [0.0, 8.41, 16.57], [-2.1, 2.1, 16.57], [-2.1, 2.1, 19.54], [0.0, 8.41, 19.54], [0.0, 8.41, 22.52], [-2.1, 2.1, 22.52], [-2.19, 2.07, 25.73], [0.08, 8.4, 25.61], [-0.07, 8.47, 28.4], [-1.99, 2.12, 28.61], [-0.73, 2.7, 52.86], [0.61, 9.85, 52.86], [-0.64, 9.15, 51.66], [0.52, 3.39, 51.67], [-4.26, 8.37, 51.26], [-2.16, 2.08, 51.66], [-6.01, 7.35, 50.87], [2.7, 8.58, 50.56], [-2.81, 3.97, 50.57], [-2.51, 9.4, 50.87], [0.32, 5.03, 50.58], [-0.44, 7.52, 50.58], [0.39, 9.95, 50.17], [-4.95, 9.79, 50.15], [-0.52, 2.6, 50.17], [-3.58, 6.97, 50.15], [-1.22, 4.37, 49.4], [1.11, 8.18, 49.4], [-3.28, 10.38, 49.17], [-5.25, 6.38, 49.17], [-1.91, 7.65, 49.25], [-0.41, 0.93, 49.14], [1.79, 4.91, 49.26], [-3.91, 3.22, 49.14], [1.71, 6.58, 48.19], [-1.48, 10.97, 48.27], [-1.83, 5.97, 48.19], [-7.05, 5.79, 48.27], [-3.02, 8.88, 47.92], [-5.51, 7.88, 47.92], [-2.41, 3.39, 47.86], [2.29, 9.17, 47.86], [-4.59, 4.91, 47.96], [-0.42, 8.15, 47.84], [0.31, 4.4, 47.85], [-3.94, 11.84, 47.96], [-6.36, 4.18, 47.1], [-0.06, 6.28, 47.05], [2.79, 7.47, 46.71], [1.26, 3.0, 46.72], [-2.91, 5.08, 46.71], [-1.37, 9.56, 46.72], [-2.16, 2.08, 46.32], [-4.26, 8.38, 46.34], [0.29, 9.68, 45.58], [-3.85, 6.49, 45.58], [-4.68, 10.26, 45.58], [-0.41, 2.88, 45.58], [-1.3, 5.78, 45.5], [1.18, 6.77, 45.5], [-1.81, 11.29, 45.5], [-6.71, 5.47, 45.5], [-5.99, 8.0, 45.18], [-2.89, 3.68, 45.18], [-2.53, 8.76, 45.18], [2.78, 8.87, 45.18], [-3.21, 10.48, 44.16], [-5.31, 6.28, 44.16], [-1.11, 4.18, 44.16], [0.99, 8.38, 44.16], [0.1, 1.33, 44.16], [-2.31, 7.02, 44.16], [-4.42, 2.82, 44.16], [2.2, 5.54, 44.16], [-4.64, 4.56, 43.14], [0.68, 4.67, 43.14], [-3.89, 12.2, 43.14], [-0.79, 7.89, 43.14], [-0.92, 2.57, 42.82], [0.8, 9.99, 42.82], [-4.61, 9.67, 42.82], [-3.92, 7.09, 42.82], [1.69, 7.08, 42.74], [-6.78, 6.06, 42.74], [-1.75, 10.7, 42.74], [-1.81, 5.48, 42.74], [-0.06, 6.28, 41.95], [-6.36, 4.18, 41.95], [-3.5, 5.37, 41.6], [-0.82, 9.28, 41.6], [3.39, 7.18, 41.6], [0.7, 3.27, 41.6], [-4.26, 8.38, 41.26], [-2.16, 2.07, 41.26], [-6.01, 7.58, 40.47], [2.46, 8.6, 40.47], [-2.57, 3.96, 40.47], [-2.51, 9.18, 40.47], [-3.4, 12.09, 40.39], [-5.12, 4.67, 40.39], [0.29, 4.99, 40.39], [-0.4, 7.57, 40.39], [0.32, 10.1, 40.07], [-5.0, 9.99, 40.07], [-0.43, 2.45, 40.07], [-3.53, 6.77, 40.07], [-1.11, 4.18, 39.05], [0.99, 8.38, 39.05], [-3.21, 10.48, 39.05], [-5.31, 6.28, 39.05], [-2.0, 7.64, 39.05], [-0.21, 0.71, 39.05], [1.89, 4.92, 39.05], [-4.11, 3.44, 39.05], [1.67, 6.66, 38.03], [-1.43, 10.97, 38.03], [-1.79, 5.9, 38.03], [-7.1, 5.79, 38.03], [-3.02, 8.87, 37.71], [-5.5, 7.89, 37.71], [-2.51, 3.37, 37.71], [2.39, 9.19, 37.71], [-4.61, 4.98, 37.63], [-0.47, 8.16, 37.63], [0.35, 4.39, 37.63], [-3.91, 11.78, 37.63], [-6.36, 4.18, 36.9], [-0.06, 6.28, 36.89], [2.83, 7.45, 36.5], [1.3, 2.98, 36.52], [-2.95, 5.1, 36.5], [-1.41, 9.58, 36.52], [-2.16, 2.07, 36.12], [-4.26, 8.38, 36.16], [0.26, 9.75, 35.24], [-3.89, 6.52, 35.35], [-4.64, 10.25, 35.34], [-0.38, 2.8, 35.26], [-1.3, 5.82, 35.32], [1.18, 6.74, 35.29], [-1.9, 11.28, 35.34], [-6.62, 5.48, 35.35], [-6.05, 8.06, 35.01], [-2.84, 3.7, 34.95], [-2.49, 8.71, 35.01], [2.72, 8.85, 34.94], [-3.15, 10.3, 33.84], [-5.39, 6.46, 33.84], [-0.99, 4.32, 34.08], [0.89, 8.24, 34.05], [0.26, 1.13, 34.1], [-2.37, 7.03, 33.94], [-4.58, 3.02, 34.1], [2.24, 5.52, 33.92], [-4.67, 4.7, 33.02], [0.61, 4.84, 32.96], [-3.86, 12.07, 33.01], [-0.74, 7.72, 32.98], [-4.65, 9.64, 32.6], [-3.88, 7.13, 32.61], [1.71, 7.26, 32.44], [-6.96, 6.01, 32.65], [-1.57, 10.76, 32.65], [-1.86, 5.31, 32.53], [-0.1, 6.28, 31.82], [-6.37, 4.19, 31.8], [-3.54, 5.55, 31.55], [3.43, 7.02, 31.53], [-7.95, 4.01, 30.42], [-4.78, 4.41, 30.42]], "relaxed_positions_A": [[-2.1, 6.47, 7.8], [-4.2, 4.08, 7.62], [-4.21, 4.3, 10.46], [-2.1, 6.2, 10.58], [-2.1, 6.31, 13.6], [-4.2, 4.2, 13.6], [-4.2, 4.2, 16.57], [-2.1, 6.31, 16.57], [-2.1, 6.31, 19.54], [-4.2, 4.2, 19.54], [-4.2, 4.2, 22.52], [-2.1, 6.31, 22.52], [-2.13, 6.25, 25.39], [-4.23, 4.19, 25.39], [-4.32, 4.16, 28.67], [-2.08, 6.34, 28.98], [-2.1, 10.68, 7.8], [-4.2, 8.29, 7.62], [-4.21, 8.5, 10.46], [-2.1, 10.41, 10.58], [-2.1, 10.51, 13.6], [-4.2, 8.41, 13.6], [-4.2, 8.41, 16.57], [-2.1, 10.51, 16.57], [-2.1, 10.51, 19.54], [-4.2, 8.41, 19.54], [-4.2, 8.41, 22.52], [-2.1, 10.51, 22.52], [-2.1, 10.54, 25.6], [-4.22, 8.38, 25.59], [-4.17, 8.38, 28.42], [-2.09, 10.42, 28.4], [-6.3, 6.47, 7.8], [-4.2, 12.49, 7.62], [-0.0, 0.09, 10.46], [-6.3, 6.2, 10.58], [-6.31, 6.31, 13.6], [0.0, 0.0, 13.6], [0.0, 0.0, 16.57], [-6.31, 6.31, 16.57], [-6.31, 6.31, 19.54], [0.0, 0.0, 19.54], [0.0, 0.0, 22.52], [-6.31, 6.31, 22.52], [-6.28, 6.26, 25.61], [-8.42, 4.19, 25.38], [-8.29, 4.21, 28.65], [-6.34, 6.35, 28.41], [2.1, 6.47, 7.8], [0.0, 4.08, 7.62], [-0.0, 4.3, 10.46], [2.1, 6.2, 10.58], [2.1, 6.31, 13.6], [0.0, 4.2, 13.6], [0.0, 4.2, 16.57], [2.1, 6.31, 16.57], [2.1, 6.31, 19.54], [0.0, 4.2, 19.54], [0.0, 4.2, 22.52], [2.1, 6.31, 22.52], [2.16, 6.37, 25.39], [-0.02, 4.21, 25.59], [-0.01, 4.1, 28.37], [2.01, 6.23, 28.95], [-2.1, 2.27, 7.8], [0.0, 8.29, 7.62], [-0.0, 8.5, 10.46], [-2.1, 2.0, 10.58], [-2.1, 2.1, 13.6], [0.0, 8.41, 13.6], [0.0, 8.41, 16.57], [-2.1, 2.1, 16.57], [-2.1, 2.1, 19.54], [0.0, 8.41, 19.54], [0.0, 8.41, 22.52], [-2.1, 2.1, 22.52], [-2.1, 2.11, 25.71], [-0.01, 8.37, 25.57], [0.04, 8.48, 28.36], [-2.13, 2.08, 28.67], [-0.72, 2.7, 52.85], [0.61, 9.86, 52.85], [-0.64, 9.16, 51.66], [0.53, 3.4, 51.66], [-4.25, 8.38, 51.25], [-2.16, 2.08, 51.65], [-6.0, 7.36, 50.87], [2.7, 8.58, 50.56], [-2.81, 3.98, 50.57], [-2.51, 9.4, 50.86], [0.33, 5.03, 50.57], [-0.43, 7.53, 50.57], [0.4, 9.96, 50.17], [-4.94, 9.79, 50.15], [-0.51, 2.6, 50.17], [-3.57, 6.97, 50.14], [-1.22, 4.37, 49.4], [1.11, 8.19, 49.4], [-3.28, 10.39, 49.17], [-5.24, 6.38, 49.17], [-1.91, 7.65, 49.25], [-0.4, 0.93, 49.13], [1.8, 4.91, 49.25], [-3.91, 3.23, 49.13], [1.72, 6.59, 48.19], [-1.47, 10.97, 48.27], [-1.82, 5.97, 48.19], [-7.04, 5.8, 48.27], [-3.01, 8.89, 47.91], [-5.5, 7.88, 47.91], [-2.41, 3.39, 47.86], [2.3, 9.17, 47.86], [-4.58, 4.92, 47.96], [-0.42, 8.16, 47.84], [0.31, 4.41, 47.84], [-3.93, 11.85, 47.95], [-6.36, 4.18, 47.09], [-0.05, 6.28, 47.05], [2.8, 7.48, 46.7], [1.26, 3.0, 46.72], [-2.91, 5.09, 46.7], [-1.37, 9.56, 46.72], [-2.16, 2.08, 46.32], [-4.26, 8.39, 46.34], [0.3, 9.69, 45.58], [-3.84, 6.5, 45.58], [-4.67, 10.27, 45.58], [-0.4, 2.88, 45.58], [-1.29, 5.79, 45.5], [1.19, 6.78, 45.49], [-1.81, 11.3, 45.5], [-6.7, 5.47, 45.5], [-5.98, 8.01, 45.18], [-2.89, 3.69, 45.18], [-2.53, 8.76, 45.18], [2.78, 8.88, 45.18], [-3.21, 10.49, 44.16], [-5.31, 6.28, 44.16], [-1.1, 4.18, 44.16], [1.0, 8.39, 44.16], [0.1, 1.34, 44.16], [-2.31, 7.03, 44.16], [-4.41, 2.82, 44.16], [2.2, 5.54, 44.16], [-4.63, 4.56, 43.13], [0.68, 4.67, 43.14], [-3.88, 12.21, 43.14], [-0.79, 7.89, 43.14], [-0.91, 2.57, 42.82], [0.81, 9.99, 42.82], [-4.6, 9.68, 42.82], [-3.91, 7.09, 42.82], [1.7, 7.08, 42.74], [-6.77, 6.07, 42.74], [-1.74, 10.7, 42.74], [-1.8, 5.48, 42.74], [-0.05, 6.28, 41.95], [-6.36, 4.18, 41.95], [-3.5, 5.38, 41.6], [-0.81, 9.29, 41.6], [3.39, 7.19, 41.6], [0.7, 3.28, 41.6], [-4.26, 8.39, 41.25], [-2.15, 2.08, 41.25], [-6.01, 7.58, 40.47], [2.46, 8.6, 40.46], [-2.57, 3.96, 40.46], [-2.5, 9.19, 40.47], [-3.4, 12.09, 40.38], [-5.12, 4.68, 40.38], [0.29, 4.99, 40.38], [-0.4, 7.57, 40.38], [0.32, 10.11, 40.07], [-4.99, 9.99, 40.07], [-0.43, 2.46, 40.07], [-3.52, 6.78, 40.07], [-1.1, 4.18, 39.04], [1.0, 8.39, 39.04], [-3.2, 10.49, 39.04], [-5.31, 6.28, 39.04], [-2.0, 7.64, 39.04], [-0.21, 0.72, 39.04], [1.89, 4.92, 39.04], [-4.1, 3.44, 39.04], [1.67, 6.66, 38.02], [-1.42, 10.98, 38.02], [-1.78, 5.9, 38.02], [-7.09, 5.79, 38.02], [-3.02, 8.88, 37.71], [-5.5, 7.89, 37.71], [-2.5, 3.37, 37.71], [2.39, 9.2, 37.71], [-4.61, 4.98, 37.62], [-0.47, 8.17, 37.62], [0.36, 4.4, 37.62], [-3.91, 11.79, 37.62], [-6.36, 4.18, 36.88], [-0.05, 6.28, 36.88], [2.83, 7.46, 36.47], [1.3, 2.98, 36.49], [-2.94, 5.11, 36.48], [-1.41, 9.58, 36.49], [-2.15, 2.08, 36.1], [-4.26, 8.39, 36.14], [0.27, 9.75, 35.24], [-3.88, 6.51, 35.35], [-4.63, 10.26, 35.34], [-0.37, 2.81, 35.24], [-1.29, 5.81, 35.3], [1.18, 6.76, 35.3], [-1.89, 11.29, 35.33], [-6.62, 5.48, 35.33], [-6.03, 8.07, 35.0], [-2.82, 3.7, 34.94], [-2.48, 8.71, 35.0], [2.72, 8.86, 34.94], [-3.13, 10.31, 33.81], [-5.38, 6.46, 33.81], [-0.99, 4.32, 34.04], [0.89, 8.25, 34.03], [0.27, 1.14, 34.06], [-2.35, 7.03, 33.91], [-4.57, 3.02, 34.07], [2.25, 5.54, 33.9], [-4.68, 4.71, 33.02], [0.61, 4.86, 32.95], [-3.83, 12.06, 33.01], [-0.72, 7.71, 32.96], [-4.64, 9.64, 32.6], [-3.88, 7.14, 32.61], [1.74, 7.25, 32.48], [-6.96, 6.02, 32.63], [-1.55, 10.75, 32.63], [-1.85, 5.33, 32.49], [-0.06, 6.29, 31.77], [-6.35, 4.18, 31.77], [-3.54, 5.57, 31.5], [3.43, 7.01, 31.49], [-7.93, 4.0, 30.44], [-4.75, 4.35, 30.45]], "largest_force_eV_per_A": 0.076}, "notes_on_the_results": {"warnings": ["In the slab of Sc₂O₃, the elements' potentials have shifted from the bulk's by amounts that differ by 0.40 eV, and their mean places its edges.", "Sc₂O₃'s bare levels, and so the dipole, are those of its partly filled plane, and may be far from a real surface's. So may the line-up, where the crystals hardly bond."]}, "run_times": ["structure search with the learned potential PET-MAD and D3 (240 atoms): 705 s on 16 vCPUs (AMD EPYC).", "r²SCAN+rVV10 potentials and edges of a bulk crystal in our DFT code, 2 runs (2 to 40 atoms): 3 to 10 s each on 16 vCPUs (AMD EPYC, Intel Xeon).", "HSE06 band edges of a bulk crystal in our DFT code (2 atoms): 5 s on 16 vCPUs (AMD EPYC).", "HSE06 band edges of a bulk crystal in our DFT code (40 atoms): 41 s on 60 vCPUs (AMD EPYC).", "r²SCAN+rVV10 relaxation of a slab in our DFT code, 5 runs (80 to 240 atoms): 106 to 2,983 s each on 16 vCPUs (Intel Xeon).", "r²SCAN+rVV10 single point of a slab in our DFT code, 5 runs (80 to 240 atoms): 39 to 896 s each on 16 vCPUs (Intel Xeon)."]}